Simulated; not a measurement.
{"material": "Cmcm ZrGe₂(010) on Pnma Sb₂Se₃(100)", "family": "metals on semiconductors and insulators", "design": {"substrate": "Sb2Se3", "film": "ZrGe2", "fit": 1}, "method": "One abrupt interface between two stoichiometric slabs in vacuum, at 0 K, with the film strained to the substrate. Indices are on the axes of each space group's standard setting. Each crystal was relaxed beforehand in r²SCAN+rVV10 in VASP. The learned potential PET-MAD ranked its faces and endings, and with D3 chose the arrangement, and but for magnetic metals and some other magnets set the film's thinning and inner displacements and each slab's far face, which DFT holds as they are. r²SCAN+rVV10 in our DFT code (PAW, 480 eV, dipole correction) relaxed up to 6 Å on each side of the interface, and the same atoms of each slab alone, for up to three pairs of endings. The values are those of the pair with the highest work of separation less the cost of its two cuts, which is the potential's less what the bare slabs gain in DFT. Band edges are those of the unstrained bulk crystals in HSE06, plus any spin–orbit shift from r²SCAN in VASP, lined up by the atoms' potentials in each slab's middle, and followed to the interface along any field there.", "check_against_measurements": {"summary": "The barriers were compared with published measurements on 249 pairs, whatever face was measured and with a pair's two barriers related by its measured gap, and were 0.45 eV off for electrons and 0.53 for holes (root mean square), with the largest misses on wide gaps. Their differences between two substrates under one metal beat predicting none, though for electrons only narrowly without the gaps of over 5 eV, but those between two metals on one substrate didn't: they were 0.44 eV off against 0.38, though 70% of those measured at 0.2 eV or more had the right sign. The works were compared with those of 62 pairs, mostly from liquid drops on ceramics or glass and then raised by 28% (the median by which the solid metals' calculated surface energies exceed their liquids' measured surface tensions), and were 0.76 J/m² too high on average, most of all on nitrides, SiC and diamond, and their differences were worse than predicting none (1.04 against 0.54 J/m²). The dipole is unchecked. Where two metals' barriers were calculated to differ by 0.65 eV or more, the measured difference was typically a third of that, so a ranking of metals is the calculation's, and may not hold in real contacts. The 25 electron barriers that were calculated at 0.6 eV or less, with 1.5 eV or more for holes, were 0.5 eV too low on average. About a fifth of the library was added after this comparison: most of its magnets, ordered alloys and semimetals, every crystal of over 24 atoms, and those with Pr, Nd or a noble gas. Eleven electron barriers with those metals, seven of them Cr's, were then 0.77 eV off, or 0.43 without Cr on BN, which was 2.2 eV too low. Three more were stopped unfinished.", "properties": {"electron barrier": {"bar": "missed, with an error in a change of substrate of 0.63 eV, against a bar of 0.40 and 1.31 for predicting no change", "least_change_taken_as_resolved": "0.65 eV"}, "hole barrier": {"bar": "missed, with an error in a change of substrate of 0.80 eV, against a bar of 0.40 and 1.71 for predicting no change", "least_change_taken_as_resolved": "0.8 eV"}}, "failed": {"a barrier's change between two metals on one substrate": "an error of 0.44 eV, against a bar of 0.40 and 0.38 for predicting no change", "work of separation": "an error in a change of 1.04 J/m², against a bar of 0.45 and 0.54 for predicting no change"}}, "known_limit": "Against measurements of liquid metals on crystals with a gap, this method's works of separation did worse than predicting no change. They are those of ideal, clean faces, and can be many times the measured ones, above all on diamond, SiC and nitrides.", "warnings": ["Nothing tests how far the two crystals would react in time, or whether this interface could be grown. Other faces, endings or oxygen contents can give very different values."], "caution": "Some of these results are doubtful; see the notes after them.", "substrate": {"formula": "Sb2Se3", "space_group": "Pnma", "lattice_lengths_A": [11.993, 3.991, 11.636], "face": "(100)", "cells_in_the_ending": 1, "outer_planes_before_relaxing": "Se, SbSe at 0.9 Å, SbSe at 2.0 Å, SbSe at 3.0 Å", "on_the_relaxed_bare_face": "each element's outermost atom lies at a depth of 0.0 Å for Se and 0.9 Å for Sb", "hse06_gap_eV": 1.34, "r2scan_rvv10_gap_without_spin_orbit_coupling_eV": 1.12, "spin_orbit_coupling_included": true, "bare_ionisation_energy_eV": 5.47, "bare_electron_affinity_eV": 4.13}, "film": {"formula": "ZrGe2", "space_group": "Cmcm", "lattice_lengths_A": [3.81, 15.131, 3.762], "face": "(010)", "cells_in_the_ending": 1, "outer_planes_before_relaxing": "Zr, Ge at 0.7 Å, Ge at 2.5 Å", "on_the_relaxed_bare_face": "each element's outermost atom lies at a depth of 0.0 Å for Ge and 0.1 Å for Zr", "note": "The lattice lengths are the unstrained crystal's, and the bare levels the strained film's.", "bare_work_function_eV": 3.58}, "fit": "3 cells of ZrGe₂(010) on 1 of Sb₂Se₃(100), with [100] along [010], in 46.4 Å² and 76 atoms; the film is strained by +4.8% and +3.1% in the plane and −2.7% along its normal", "values": {"electron_barrier_eV": 0.6, "hole_barrier_eV": 0.74, "work_of_separation_J_per_m2": 1.21, "shortest_distance_across_A": 2.66, "interface_dipole_eV": -1.16}, "standard_errors": {}, "definitions": {"electron_barrier_eV": "The substrate's conduction edge less the Fermi level.", "hole_barrier_eV": "The Fermi level less the substrate's valence edge.", "work_of_separation_J_per_m2": "The energy to part the interface into two relaxed slabs, with the film still strained.", "shortest_distance_across_A": "The shortest distance between an atom of the substrate and one of the film.", "interface_dipole_eV": "How far joining raises the film's levels against the substrate's, from where a common vacuum level puts them."}, "search": ["the learned potential PET-MAD, with D3's dispersion, relaxed 30 placings of 3 pairs of endings, and has a work of separation of 1.16 J/m² for this one", "Sb₂Se₃ ends, before relaxing and in one cell of its face, in Se, SbSe at 0.9 Å, SbSe at 2.0 Å, SbSe at 3.0 Å", "ZrGe₂ ends, before relaxing and in one cell of its face, in Zr, Ge at 0.7 Å, Ge at 2.5 Å"], "other_endings": ["in the same DFT with ZrGe₂ ending in Ge, Zr at 0.7 Å, Ge₂ at 2.9 Å, which ranks 0.44 J/m² behind: electron barrier 0.11 eV, hole barrier 1.23 eV, dipole −0.05 eV and work of separation 0.70 J/m², with a bare work function of 4.19 eV for ZrGe₂ and Ge–Se nearest across (its joined cell's furthest atom, of Sb, moved 0.41 Å; less sure, for charge in r²SCAN's own bands)", "in the same DFT with ZrGe₂ ending in Ge₂, Zr at 2.2 Å, Ge at 2.9 Å, which ranks 0.65 J/m² behind: electron barrier 0.34 eV, hole barrier 1.00 eV, dipole +0.65 eV and work of separation 0.56 J/m², with a bare work function of 5.12 eV for ZrGe₂ and Ge–Se nearest across (its joined cell's furthest atom, of Sb, moved 0.69 Å)"], "bonding": "shortest distance across 2.66 Å (Zr–Se, the film's atom first); contacts within 1.17 times their covalent radii and 0.7 Å of both atoms' shortest: Zr–Se 6.5 per nm² at 2.66–2.78 Å, Zr–Sb 4.3 per nm² at 2.81–3.03 Å", "structure": {"cell_A": [[3.991, 0.0, 0.0], [0.0, 11.636, 0.0], [0.0, 0.0, 51.2]], "symbols": "Se Sb Se Se Sb Sb Se Se Sb Se Se Sb Se Se Sb Sb Se Se Sb Se Se Sb Se Se Sb Sb Se Se Sb Se Se Sb Se Se Sb Sb Se Se Sb Se Ge Ge Zr Ge Ge Zr Ge Ge Zr Ge Ge Zr Ge Ge Zr Ge Ge Zr Ge Ge Zr Ge Ge Zr Ge Ge Zr Ge Ge Zr Ge Ge Zr Ge Ge Zr", "substrate_atoms": 40, "positions_from_the_learned_potential_A": [[0.99, 2.22, 6.81], [2.99, 0.53, 7.68], [2.99, 5.28, 7.63], [1.0, 10.08, 8.81], [0.99, 4.04, 8.87], [2.99, 7.88, 9.79], [2.99, 1.49, 10.06], [0.99, 6.42, 10.89], [0.99, 11.21, 11.14], [2.99, 9.39, 11.96], [1.0, 3.57, 12.92], [2.99, 5.38, 13.7], [2.99, 0.63, 13.91], [1.0, 7.3, 14.8], [1.0, 2.0, 15.08], [2.99, 9.64, 15.8], [2.99, 4.33, 16.08], [1.0, 11.0, 16.97], [1.0, 6.26, 17.18], [2.99, 8.07, 17.96], [1.0, 2.25, 18.91], [2.99, 0.44, 19.69], [2.99, 5.18, 19.9], [1.0, 10.15, 20.79], [1.0, 3.82, 21.07], [2.99, 7.81, 21.79], [2.99, 1.49, 22.07], [1.0, 6.45, 22.96], [1.0, 11.2, 23.18], [2.99, 9.39, 23.96], [1.25, 3.8, 25.02], [3.53, 5.81, 25.84], [3.22, 0.57, 25.95], [1.24, 7.59, 26.94], [1.21, 2.02, 26.96], [3.48, 9.54, 28.16], [3.28, 4.24, 28.08], [1.31, 11.1, 29.39], [1.26, 5.29, 29.6], [3.27, 7.73, 30.12], [3.26, 0.13, 44.36], [1.26, 2.06, 44.39], [3.25, 2.06, 42.12], [1.26, 0.12, 41.81], [1.26, 2.06, 39.9], [3.26, 0.12, 39.24], [1.26, 0.12, 37.08], [3.26, 2.06, 37.09], [1.26, 2.04, 34.94], [3.26, 0.19, 34.15], [3.25, 2.01, 31.94], [1.26, 0.09, 32.03], [3.26, 4.0, 44.36], [1.26, 5.94, 44.39], [3.25, 5.94, 42.12], [1.26, 4.0, 41.81], [1.26, 5.94, 39.9], [3.26, 4.0, 39.24], [1.26, 4.0, 37.08], [3.26, 5.94, 37.09], [1.26, 5.94, 34.97], [3.26, 3.93, 34.24], [3.26, 5.85, 32.51], [1.26, 3.9, 32.2], [3.26, 7.88, 44.36], [1.26, 9.81, 44.39], [3.25, 9.81, 42.12], [1.26, 7.88, 41.81], [1.26, 9.82, 39.9], [3.26, 7.88, 39.24], [1.26, 7.88, 37.08], [3.26, 9.82, 37.09], [1.26, 9.82, 34.94], [3.26, 7.88, 34.26], [3.26, 9.83, 32.5], [1.27, 7.85, 32.06]], "relaxed_positions_A": [[0.99, 2.22, 6.81], [2.99, 0.53, 7.68], [2.99, 5.28, 7.63], [1.0, 10.08, 8.81], [0.99, 4.04, 8.87], [2.99, 7.88, 9.79], [2.99, 1.49, 10.06], [0.99, 6.42, 10.89], [0.99, 11.21, 11.14], [2.99, 9.39, 11.96], [1.0, 3.57, 12.92], [2.99, 5.38, 13.7], [2.99, 0.63, 13.91], [1.0, 7.3, 14.8], [1.0, 2.0, 15.08], [2.99, 9.64, 15.8], [2.99, 4.33, 16.08], [1.0, 11.0, 16.97], [1.0, 6.26, 17.18], [2.99, 8.07, 17.96], [1.0, 2.25, 18.91], [2.99, 0.44, 19.69], [2.99, 5.18, 19.9], [1.0, 10.15, 20.79], [1.0, 3.82, 21.07], [2.99, 7.81, 21.79], [2.99, 1.49, 22.07], [1.0, 6.45, 22.96], [1.0, 11.2, 23.18], [2.99, 9.39, 23.96], [1.24, 3.83, 25.1], [3.56, 5.9, 25.84], [3.15, 0.61, 25.98], [1.26, 7.66, 26.87], [1.14, 2.05, 27.02], [3.44, 9.47, 28.16], [3.23, 4.39, 28.11], [1.29, 10.99, 29.42], [1.2, 4.72, 29.95], [3.21, 7.54, 29.94], [3.21, -0.51, 44.42], [1.21, 1.42, 44.44], [3.2, 1.43, 42.17], [1.21, -0.51, 41.86], [1.21, 1.43, 39.96], [3.21, -0.51, 39.3], [1.21, -0.51, 37.14], [3.21, 1.43, 37.14], [1.22, 1.39, 35.01], [3.21, -0.53, 34.26], [3.2, 1.26, 32.19], [1.21, -0.63, 32.07], [3.21, 3.37, 44.42], [1.21, 5.3, 44.44], [3.2, 5.3, 42.17], [1.21, 3.37, 41.86], [1.21, 5.31, 39.96], [3.21, 3.37, 39.3], [1.21, 3.37, 37.14], [3.21, 5.31, 37.14], [1.21, 5.33, 34.98], [3.21, 3.35, 34.34], [3.21, 5.16, 32.43], [1.21, 3.15, 32.29], [3.21, 7.25, 44.42], [1.21, 9.18, 44.44], [3.2, 9.18, 42.17], [1.21, 7.24, 41.86], [1.21, 9.19, 39.96], [3.21, 7.25, 39.3], [1.21, 7.25, 37.14], [3.21, 9.19, 37.14], [1.21, 9.17, 34.99], [3.21, 7.23, 34.22], [3.21, 9.09, 32.39], [1.21, 7.1, 31.81]], "largest_force_eV_per_A": 0.078}, "notes_on_the_results": {"warnings": ["The joined cell has rearranged, moving an atom of Sb in Sb₂Se₃ by 1.7 Å, and another search could end elsewhere.", "The crystals have begun to react or mix, and the values include that. These atoms have lost at least half of their shortest bonds to their own crystal, and are bonded to the other: 1 Sb of Sb₂Se₃ (from Se to Zr)."]}, "run_times": ["structure search with the learned potential PET-MAD and D3 (76 atoms): 173 s on 16 vCPUs (AMD EPYC).", "r²SCAN+rVV10 potentials and edges of a bulk crystal in our DFT code (20 atoms): 27 s on 16 vCPUs (AMD EPYC).", "HSE06 band edges of a bulk crystal in our DFT code (20 atoms): 43 s on 16 vCPUs (AMD EPYC).", "r²SCAN+rVV10 relaxation of a slab in our DFT code, 7 runs (36 to 76 atoms): 54 to 664 s each on 16 vCPUs (Intel Xeon).", "r²SCAN+rVV10 single point of a slab in our DFT code, 7 runs (36 to 76 atoms): 41 to 361 s each on 16 vCPUs (Intel Xeon)."]}